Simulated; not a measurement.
{"formula": "Ba2SiTe5", "space_group": "Pnma", "property": "Bader charges", "method": {"name": "r²SCAN+rVV10, with Bader's analysis of the density", "program": "our DFT code", "known_error": "In our tests on over 100 crystals, our DFT code's and VASP's mean charges of an element differed by 0.01 e in the median, and by about 0.3 e at most, in perchlorates, where our DFT code's match a calculation with all the electrons."}, "notes": ["Sites are numbered by element in the order of the structure's list, and are given only where an element's atoms differ by 0.05 e or more.", "A Bader charge is not an oxidation state: in a salt it's usually smaller, and in an alloy it also counts how the atoms share the space.", "Our own script averages the atoms' charges, and gives any maximum of the density on a bond between two like atoms of a non-metal or metalloid to those atoms.", "The values leave out spin–orbit coupling."], "caution": "The crystal's structure or ground state is in some doubt; see the notes after the results.", "structure": {"cell": {"a": 6.767, "b": 23.799, "c": 6.998}, "sites": [["Ba", "8d", 0.0049, 0.1008, 0.0121], ["Si", "4c", 0.3999, 0.25, 0.1008], ["Te", "4c", 0.0162, 0.25, 0.0496], ["Te", "8d", 0.0047, 0.1555, 0.5188], ["Te", "8d", 0.1453, 0.0031, 0.6429]], "relaxed_in": "r²SCAN+rVV10", "starting_structure": "a guess, made by putting other elements into another crystal's structure, and relaxing or resizing it with learned potentials"}, "values": {"mean_charges_e": {"Ba": 1.4, "Si": 0.81, "Te": -0.72}, "charges_of_unlike_sites_e": {"Te1": -0.58, "Te2": -0.85, "Te3": -0.66}, "mean_basin_volumes_Å3": {"Ba": 28.2, "Si": 17.0, "Te": 41.7}}, "ground_state": {"method": "r²SCAN+rVV10", "program": "our DFT code", "energy_above_hull_meV_per_atom": 0, "magnetic_order": "none"}, "notes_on_the_results": {"notes": ["The remaining notes are on the crystal's structure and ground state.", "In r²SCAN+rVV10, a gap as narrow as this crystal's is often half the real one, or less."]}, "run_times": {"this_property": ["Our DFT code, r²SCAN+rVV10 single point with Bader charges (32 atoms, 32 k-points): 45 s on 16 vCPUs (Intel Xeon)."]}}